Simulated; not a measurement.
{"material": "P6₃/mmc NiSb(0001) on R-3c Al₆Ge₅(11-20)", "family": "metals on semiconductors and insulators", "design": {"substrate": "Al6Ge5", "film": "NiSb", "fit": 1}, "method": "One abrupt interface between two stoichiometric slabs in vacuum, at 0 K, with the film strained to the substrate. Indices are on the axes of each space group's standard setting. Each crystal was relaxed beforehand in r²SCAN+rVV10 in VASP. The learned potential PET-MAD ranked its faces and endings, and with D3 chose the arrangement, and but for magnetic metals and some other magnets set the film's thinning and inner displacements and each slab's far face, which DFT holds as they are. r²SCAN+rVV10 in our DFT code (PAW, 480 eV, dipole correction) relaxed up to 6 Å on each side of the interface, and the same atoms of each slab alone, for up to three pairs of endings. The values are those of the pair with the highest work of separation less the cost of its two cuts, which is the potential's less what the bare slabs gain in DFT. Band edges are those of the unstrained bulk crystals in HSE06, plus any spin–orbit shift from r²SCAN in VASP, lined up by the atoms' potentials in each slab's middle, and followed to the interface along any field there.", "check_against_measurements": {"summary": "The barriers were compared with published measurements on 249 pairs, whatever face was measured and with a pair's two barriers related by its measured gap, and were 0.45 eV off for electrons and 0.53 for holes (root mean square), with the largest misses on wide gaps. Their differences between two substrates under one metal beat predicting none, though for electrons only narrowly without the gaps of over 5 eV, but those between two metals on one substrate didn't: they were 0.44 eV off against 0.38, though 70% of those measured at 0.2 eV or more had the right sign. The works were compared with those of 62 pairs, mostly from liquid drops on ceramics or glass and then raised by 28% (the median by which the solid metals' calculated surface energies exceed their liquids' measured surface tensions), and were 0.76 J/m² too high on average, most of all on nitrides, SiC and diamond, and their differences were worse than predicting none (1.04 against 0.54 J/m²). The dipole is unchecked. Where two metals' barriers were calculated to differ by 0.65 eV or more, the measured difference was typically a third of that, so a ranking of metals is the calculation's, and may not hold in real contacts. The 25 electron barriers that were calculated at 0.6 eV or less, with 1.5 eV or more for holes, were 0.5 eV too low on average. About a fifth of the library was added after this comparison: most of its magnets, ordered alloys and semimetals, every crystal of over 24 atoms, and those with Pr, Nd or a noble gas. Eleven electron barriers with those metals, seven of them Cr's, were then 0.77 eV off, or 0.43 without Cr on BN, which was 2.2 eV too low. Three more were stopped unfinished.", "properties": {"electron barrier": {"bar": "missed, with an error in a change of substrate of 0.63 eV, against a bar of 0.40 and 1.31 for predicting no change", "least_change_taken_as_resolved": "0.65 eV"}, "hole barrier": {"bar": "missed, with an error in a change of substrate of 0.80 eV, against a bar of 0.40 and 1.71 for predicting no change", "least_change_taken_as_resolved": "0.8 eV"}}, "failed": {"a barrier's change between two metals on one substrate": "an error of 0.44 eV, against a bar of 0.40 and 0.38 for predicting no change", "work of separation": "an error in a change of 1.04 J/m², against a bar of 0.45 and 0.54 for predicting no change"}}, "known_limit": "Against measurements of liquid metals on crystals with a gap, this method's works of separation did worse than predicting no change. They are those of ideal, clean faces, and can be many times the measured ones, above all on diamond, SiC and nitrides.", "warnings": ["Nothing tests how far the two crystals would react in time, or whether this interface could be grown. Other faces, endings or oxygen contents can give very different values."], "caution": "Some of these results are doubtful; see the notes after them.", "substrate": {"formula": "Al6Ge5", "space_group": "R-3c", "lattice_lengths_A": [11.421, 11.421, 11.629], "face": "(11-20)", "cells_in_the_ending": 1, "outer_planes_before_relaxing": "Ge₂, Al₂ at 0.5 Å, Al₂Ge₃ at 1.9 Å, Al₂ at 2.3 Å (the cut goes through a plane of Ge₄, and leaves it partly filled, with Ge₂)", "on_the_relaxed_bare_face": "each element's outermost atom lies at a depth of 0.0 Å for Ge and 1.3 Å for Al", "hse06_gap_eV": 0.81, "r2scan_rvv10_gap_without_spin_orbit_coupling_eV": 0.7, "spin_orbit_coupling_included": true, "bare_ionisation_energy_eV": 4.89, "bare_electron_affinity_eV": 4.08}, "film": {"formula": "NiSb", "space_group": "P6_3/mmc", "lattice_lengths_A": [3.915, 3.915, 5.102], "face": "(0001)", "cells_in_the_ending": 1, "outer_planes_before_relaxing": "Ni, Sb at 1.3 Å, Ni at 2.6 Å", "on_the_relaxed_bare_face": "each element's outermost atom lies at a depth of 0.0 Å for Ni and 1.2 Å for Sb", "note": "The lattice lengths are the unstrained crystal's, and the bare levels the strained film's.", "bare_work_function_eV": 4.54}, "fit": "6 cells of NiSb(0001) on 1 of Al₆Ge₅(11-20), with [1-210] along [1-10-1], in 76.7 Å² and 148 atoms; the film is strained by −1.0% and −2.8% in the plane and +2.2% along its normal", "values": {"electron_barrier_eV": 0.71, "hole_barrier_eV": 0.1, "work_of_separation_J_per_m2": 3.18, "shortest_distance_across_A": 2.28, "interface_dipole_eV": -0.25}, "standard_errors": {"electron_barrier_eV": 0.2, "hole_barrier_eV": 0.2, "interface_dipole_eV": 0.2}, "definitions": {"electron_barrier_eV": "The substrate's conduction edge less the Fermi level.", "hole_barrier_eV": "The Fermi level less the substrate's valence edge.", "work_of_separation_J_per_m2": "The energy to part the interface into two relaxed slabs, with the film still strained.", "shortest_distance_across_A": "The shortest distance between an atom of the substrate and one of the film.", "interface_dipole_eV": "How far joining raises the film's levels against the substrate's, from where a common vacuum level puts them.", "standard_errors": "Rough allowances for tied endings, a field in a slab, charge in r²SCAN's bands or a semimetal's gap on the k-mesh. They aren't statistical, and leave out the method's own error."}, "search": ["the learned potential PET-MAD, with D3's dispersion, relaxed 32 placings of 4 pairs of endings, and has a work of separation of 3.33 J/m² for this one", "Al₆Ge₅ ends, before relaxing and in one cell of its face, in Ge₂, Al₂ at 0.5 Å, Al₂Ge₃ at 1.9 Å, Al₂ at 2.3 Å (the cut goes through a plane of Ge₄, and leaves it partly filled, with Ge₂)", "NiSb ends, before relaxing and in one cell of its face, in Ni, Sb at 1.3 Å, Ni at 2.6 Å"], "other_endings": ["in the same DFT with Al₆Ge₅ ending in Al₂Ge₂, Al₂Ge at 0.5 Å, Al₂ at 1.8 Å, Ge₄ at 2.3 Å, which ranks 0.11 J/m² behind: electron barrier 0.75 eV, hole barrier 0.06 eV, dipole −0.18 eV and work of separation 3.07 J/m², with a bare ionisation energy of 4.78 eV for Al₆Ge₅ and Ni–Ge nearest across (its joined cell's furthest atom, of Al, moved 2.61 Å; less sure, for charge in r²SCAN's own bands, states deep in a bare slab's gap, a rearranged joined cell, a rearranged bare slab and the start of a reaction or of mixing)"], "bonding": "shortest distance across 2.28 Å (Ni–Ge, the film's atom first); contacts within 1.17 times their covalent radii and 0.7 Å of both atoms' shortest: Ni–Ge 7.8 per nm² at 2.28–2.47 Å, Ni–Al 18.3 per nm² at 2.30–2.63 Å, Sb–Al 5.2 per nm² at 2.89–3.02 Å, Sb–Ge 1.3 per nm² at 2.97 Å", "structure": {"cell_A": [[7.649, 0.0, 0.0], [-1.756, 10.025, 0.0], [0.0, 0.0, 50.4]], "symbols": "Ge Ge Al Al Ge Al Al Ge Ge Al Al Al Al Ge Ge Al Al Ge Al Al Ge Ge Ge Ge Al Al Ge Al Al Ge Ge Al Al Al Al Ge Ge Al Al Ge Al Al Ge Ge Ge Ge Al Al Ge Al Al Ge Ge Al Al Al Al Ge Ge Al Al Ge Al Al Ge Ge Ge Ge Al Al Ge Al Al Ge Ge Al Al Al Al Ge Ge Al Al Ge Al Al Ge Ge Sb Ni Sb Ni Sb Ni Sb Ni Sb Ni Sb Ni Sb Ni Sb Ni Sb Ni Sb Ni Sb Ni Sb Ni Sb Ni Sb Ni Sb Ni Sb Ni Sb Ni Sb Ni Sb Ni Sb Ni Sb Ni Sb Ni Sb Ni Sb Ni Sb Ni Sb Ni Sb Ni Sb Ni Sb Ni Sb Ni", "substrate_atoms": 88, "positions_from_the_learned_potential_A": [[5.24, 8.7, 7.65], [4.1, 6.7, 8.42], [5.54, 4.71, 8.86], [3.69, 9.86, 9.25], [5.39, 2.38, 9.73], [2.06, 6.77, 9.82], [-0.99, 8.16, 9.66], [-0.14, 5.66, 9.99], [1.33, 9.3, 9.89], [3.35, 3.73, 10.64], [0.09, 1.12, 10.31], [3.72, 1.16, 11.47], [6.86, 3.67, 11.45], [5.25, 9.16, 11.76], [3.6, 5.9, 11.8], [2.8, 8.41, 11.88], [6.02, 6.65, 11.88], [1.5, 2.51, 11.98], [1.24, 0.28, 13.25], [1.7, 4.74, 13.27], [5.93, 3.58, 13.77], [-0.03, 6.45, 13.77], [4.67, 1.44, 13.77], [1.22, 8.59, 13.77], [4.64, 9.74, 14.26], [4.2, 5.3, 14.26], [4.42, 7.52, 15.48], [2.97, 1.73, 15.56], [-0.03, 3.29, 15.56], [0.63, 0.75, 15.76], [2.31, 4.26, 15.76], [2.18, 8.73, 16.06], [-0.99, 6.31, 16.06], [2.83, 6.31, 17.18], [6.01, 8.73, 17.18], [6.14, 4.26, 17.48], [4.46, 0.75, 17.48], [3.8, 3.29, 17.68], [6.8, 1.73, 17.68], [0.6, 7.52, 17.76], [0.37, 5.3, 18.98], [0.82, 9.74, 18.98], [5.05, 8.59, 19.48], [0.84, 1.44, 19.48], [3.79, 6.45, 19.48], [2.1, 3.58, 19.48], [5.52, 4.73, 19.97], [5.08, 0.29, 19.97], [5.3, 2.51, 21.19], [2.09, 6.74, 21.28], [-0.9, 8.3, 21.28], [-0.25, 5.76, 21.47], [1.44, 9.27, 21.47], [3.06, 3.72, 21.77], [-0.11, 1.29, 21.77], [3.71, 1.29, 22.89], [6.88, 3.72, 22.89], [5.26, 9.27, 23.19], [3.58, 5.76, 23.19], [2.92, 8.3, 23.39], [5.92, 6.74, 23.39], [1.47, 2.51, 23.47], [1.25, 0.29, 24.69], [1.69, 4.73, 24.69], [5.93, 3.58, 25.19], [-0.03, 6.45, 25.19], [4.67, 1.44, 25.19], [1.22, 8.59, 25.19], [4.7, 9.79, 25.73], [4.16, 5.24, 25.68], [4.3, 7.51, 26.69], [2.94, 1.65, 26.96], [0.07, 3.1, 26.87], [0.7, 0.5, 27.33], [2.39, 4.06, 27.05], [2.12, 8.76, 27.51], [6.51, 6.46, 27.42], [3.92, 7.22, 29.1], [5.82, 9.22, 30.28], [6.24, 4.3, 28.72], [4.5, 0.96, 28.81], [4.16, 3.4, 29.64], [6.89, 1.72, 29.08], [0.03, 8.17, 28.86], [0.0, 5.84, 30.16], [2.08, 9.06, 30.31], [1.74, 2.44, 30.14], [2.12, 4.96, 29.29], [1.96, 0.17, 42.75], [3.88, 1.29, 41.47], [1.97, 2.41, 40.26], [3.87, 1.29, 38.9], [1.96, 0.17, 37.63], [3.88, 1.29, 36.33], [1.97, 2.42, 35.05], [3.85, 1.28, 33.74], [1.94, 0.14, 32.45], [3.69, 1.42, 31.06], [0.1, 3.51, 42.75], [2.02, 4.63, 41.47], [0.11, 5.75, 40.26], [2.01, 4.63, 38.9], [0.1, 3.51, 37.63], [2.02, 4.63, 36.33], [0.12, 5.75, 35.05], [2.05, 4.65, 33.75], [0.2, 3.56, 32.46], [3.81, 5.57, 30.76], [5.89, 6.85, 42.75], [0.16, 7.97, 41.47], [5.9, 9.1, 40.26], [0.15, 7.97, 38.9], [5.89, 6.85, 37.63], [0.16, 7.97, 36.33], [5.89, 9.09, 35.03], [0.15, 7.94, 33.77], [5.83, 6.77, 32.36], [0.13, 7.96, 31.22], [5.79, 0.17, 42.75], [0.06, 1.29, 41.47], [5.79, 2.41, 40.26], [0.05, 1.29, 38.9], [5.78, 0.17, 37.63], [0.05, 1.29, 36.33], [5.78, 2.41, 35.04], [0.03, 1.29, 33.78], [5.72, 0.26, 32.35], [0.07, 1.37, 31.26], [3.93, 3.51, 42.75], [5.85, 4.63, 41.47], [3.93, 5.75, 40.26], [5.84, 4.63, 38.9], [3.92, 3.51, 37.63], [5.84, 4.63, 36.33], [3.95, 5.77, 35.05], [5.88, 4.61, 33.77], [3.94, 3.54, 32.47], [5.98, 4.48, 31.15], [2.07, 6.85, 42.75], [3.99, 7.97, 41.47], [2.07, 9.1, 40.26], [3.98, 7.97, 38.9], [2.06, 6.85, 37.63], [3.98, 7.97, 36.33], [2.07, 9.1, 35.04], [3.96, 8.02, 33.76], [2.08, 6.79, 32.37], [3.99, 8.02, 31.24]], "relaxed_positions_A": [[5.24, 8.7, 7.65], [4.1, 6.7, 8.42], [5.54, 4.71, 8.86], [3.69, 9.86, 9.25], [5.39, 2.38, 9.73], [2.06, 6.77, 9.82], [-0.99, 8.16, 9.66], [-0.14, 5.66, 9.99], [1.33, 9.3, 9.89], [3.35, 3.73, 10.64], [0.09, 1.12, 10.31], [3.72, 1.16, 11.47], [6.86, 3.67, 11.45], [5.25, 9.16, 11.76], [3.6, 5.9, 11.8], [2.8, 8.41, 11.88], [6.02, 6.65, 11.88], [1.5, 2.51, 11.98], [1.24, 0.28, 13.25], [1.7, 4.74, 13.27], [5.93, 3.58, 13.77], [-0.03, 6.45, 13.77], [4.67, 1.44, 13.77], [1.22, 8.59, 13.77], [4.64, 9.74, 14.26], [4.2, 5.3, 14.26], [4.42, 7.52, 15.48], [2.97, 1.73, 15.56], [-0.03, 3.29, 15.56], [0.63, 0.75, 15.76], [2.31, 4.26, 15.76], [2.18, 8.73, 16.06], [-0.99, 6.31, 16.06], [2.83, 6.31, 17.18], [6.01, 8.73, 17.18], [6.14, 4.26, 17.48], [4.46, 0.75, 17.48], [3.8, 3.29, 17.68], [6.8, 1.73, 17.68], [0.6, 7.52, 17.76], [0.37, 5.3, 18.98], [0.82, 9.74, 18.98], [5.05, 8.59, 19.48], [0.84, 1.44, 19.48], [3.79, 6.45, 19.48], [2.1, 3.58, 19.48], [5.52, 4.73, 19.97], [5.08, 0.29, 19.97], [5.3, 2.51, 21.19], [2.09, 6.74, 21.28], [-0.9, 8.3, 21.28], [-0.25, 5.76, 21.47], [1.44, 9.27, 21.47], [3.06, 3.72, 21.77], [-0.11, 1.29, 21.77], [3.71, 1.29, 22.89], [6.88, 3.72, 22.89], [5.26, 9.27, 23.19], [3.58, 5.76, 23.19], [2.92, 8.3, 23.39], [5.92, 6.74, 23.39], [1.47, 2.51, 23.47], [1.25, 0.29, 24.69], [1.69, 4.73, 24.69], [5.93, 3.58, 25.19], [-0.03, 6.45, 25.19], [4.67, 1.44, 25.19], [1.22, 8.59, 25.19], [4.7, 9.8, 25.73], [4.17, 5.25, 25.68], [4.27, 7.52, 26.71], [3.01, 1.67, 27.0], [0.04, 3.21, 26.89], [0.73, 0.56, 27.32], [2.4, 4.06, 27.04], [2.09, 8.78, 27.53], [6.52, 6.45, 27.44], [3.94, 7.22, 29.13], [5.82, 9.22, 30.29], [6.24, 4.32, 28.78], [4.52, 0.96, 28.86], [4.17, 3.4, 29.66], [6.92, 1.73, 29.09], [0.05, 8.14, 28.91], [0.04, 5.8, 30.23], [2.09, 9.07, 30.36], [1.75, 2.47, 30.24], [2.15, 4.98, 29.28], [1.98, 0.17, 42.85], [3.89, 1.3, 41.56], [1.98, 2.42, 40.35], [3.89, 1.3, 38.99], [1.97, 0.18, 37.73], [3.89, 1.3, 36.42], [1.98, 2.41, 35.13], [3.87, 1.28, 33.81], [1.95, 0.14, 32.49], [3.71, 1.43, 31.14], [0.12, 3.51, 42.85], [2.03, 4.64, 41.56], [0.12, 5.76, 40.35], [2.03, 4.64, 38.99], [0.11, 3.52, 37.73], [2.03, 4.64, 36.42], [0.13, 5.75, 35.12], [2.05, 4.64, 33.84], [0.2, 3.55, 32.53], [3.82, 5.57, 30.78], [5.91, 6.85, 42.85], [0.17, 7.98, 41.56], [5.91, 9.1, 40.35], [0.17, 7.98, 38.99], [5.9, 6.86, 37.73], [0.17, 7.98, 36.42], [5.9, 9.09, 35.1], [0.16, 7.96, 33.83], [5.85, 6.77, 32.42], [0.14, 7.94, 31.28], [5.8, 0.17, 42.85], [0.07, 1.3, 41.56], [5.81, 2.42, 40.35], [0.06, 1.3, 38.99], [5.79, 0.18, 37.73], [0.06, 1.3, 36.42], [5.8, 2.4, 35.1], [0.06, 1.29, 33.84], [5.73, 0.26, 32.39], [0.06, 1.35, 31.29], [3.94, 3.51, 42.85], [5.86, 4.64, 41.56], [3.95, 5.76, 40.35], [5.85, 4.64, 38.99], [3.93, 3.52, 37.73], [5.85, 4.64, 36.42], [3.96, 5.78, 35.1], [5.87, 4.62, 33.84], [3.93, 3.57, 32.53], [5.97, 4.49, 31.23], [2.08, 6.85, 42.85], [4.0, 7.98, 41.56], [2.09, 9.1, 40.35], [3.99, 7.98, 38.99], [2.07, 6.86, 37.73], [3.99, 7.98, 36.42], [2.08, 9.09, 35.1], [3.98, 8.04, 33.81], [2.1, 6.78, 32.44], [4.01, 8.01, 31.29]], "largest_force_eV_per_A": 0.021}, "notes_on_the_results": {"warnings": ["Alone, the slab of Al₆Ge₅ carries a field, by which its bare levels were moved 0.15 eV.", "Alone, the slab of Al₆Ge₅ has states deep in its gap, as a face that isn't fully reconstructed does. Its bare levels, the dipole and the work may therefore be far from a real surface's, and so may the line-up where the crystals hardly bond.", "The Fermi level has reached r²SCAN's own valence band, whose carriers hold it back, so the barriers are less sure. The edges are read just behind the relaxed atoms.", "The joined cell has rearranged, moving an atom of Ge in Al₆Ge₅ by 2.1 Å and an atom of Ni in NiSb by 2.1 Å, and another search could end elsewhere.", "Alone, the slab of Al₆Ge₅ has rearranged, moving an atom of Al by 1.8 Å. Its bare levels are that slab's, and the work is measured against it.", "Alone, the slab of NiSb has rearranged, moving an atom of Ni by 2.1 Å, much as in the joined cell. Its bare levels are that slab's, and the work is measured against it."]}, "run_times": ["structure search with the learned potential PET-MAD and D3 (148 atoms): 392 s on 16 vCPUs (Intel Xeon).", "r²SCAN+rVV10 potentials and edges of a bulk crystal in our DFT code (22 atoms): 7 s on 16 vCPUs (AMD EPYC).", "HSE06 band edges of a bulk crystal in our DFT code (22 atoms): 8 s on 60 vCPUs (AMD EPYC).", "r²SCAN+rVV10 relaxation of a slab in our DFT code, 5 runs (60 to 148 atoms): 70 to 330 s each on 16 vCPUs (AMD EPYC, Intel Xeon).", "r²SCAN+rVV10 single point of a slab in our DFT code, 5 runs (60 to 148 atoms): 76 to 374 s each on 16 vCPUs (AMD EPYC)."]}